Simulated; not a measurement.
{"formula": "Ni3Rh3Se8", "space_group": "R-3m", "property": "magnetic ground state among collinear orders", "method": {"name": "r²SCAN", "program": "dft", "known_error": "On metals of V to Ni other than oxides and halides in our tests, it told rightly whether a magnet has a net moment or is an antiferromagnet in 82 of 96, made strong magnets' net moments 14% too large on average, and gave moments to 13 of 22 that have no magnetic order. Its competing phases and elements may have used any of our builds. Put on one zero, their energies agreed within 0.13 meV per atom in nine of ten, but about one magnetic run in fifty ended in another state."}, "notes": ["The moments are spins alone, and a site's is that within a sphere whose radius is about 0.4 of its atom's shortest bond.", "A label such as Ni1 counts that element's sites, in the structure's order.", "Plain r²SCAN's moments in the antiferromagnetic metals that we tested were about right where the measured ones are large, but 1 to 2 μB too high where those are about 2 μB or less. Plain r²SCAN also gives moments, small or large, to many metals that have no magnetic order.", "Without a U, r²SCAN can turn an insulating sulfide or selenide with moments into a metal, as r²SCAN did GaV₄S₈ in our tests, though most such metals had no gap in HSE06 either."], "caution": "Some of these results are doubtful; see the notes after them.", "values": {"magnetic_order": "antiferromagnetic", "kind_of_order_is_decided_in_this_method": false, "net_moment_μB_per_formula_unit": 0.0, "site_moments_μB": {"Ni1": [0.39, -0.39], "Ni2": [0.26, -0.26]}, "list_of_orders": [{"order": "the ground state's order (spins opposed in all of the Ni1–Ni2 pairs at 4.20 Å)", "energy_meV_per_magnetic_atom": -1.1}, {"order": "no moments", "energy_meV_per_magnetic_atom": 0}]}, "structure": {"cell": {"a": 7.161, "c": 17.447}, "sites": [["Ni", "3a", 0, 0, 0], ["Ni", "6c", 0, 0, 0.3754], ["Rh", "9d", 0.5, 0, 0.5], ["Se", "6c", 0, 0, 0.244], ["Se", "18h", 0.1576, 0.8424, 0.0834]], "relaxed_in": "r²SCAN", "starting_structure": "a guess, made by putting other elements into another crystal's structure, and relaxing or resizing it with learned potentials"}, "ground_state": {"method": "r²SCAN", "program": "dft", "energy_above_hull_meV_per_atom": 0}, "notes_on_the_results": {"notes": ["By their coarse meshes of k-points, the list's energies can be several meV off.", "The magnetic order is undecided, since the lowest states are too close to rank with confidence. The values are for one of them. Spins are opposed in all of the Ni1–Ni2 pairs at 4.20 Å and in all of the Ni2–Ni2 pairs at 4.35 Å. Only some starts reach its moments, and DFT often gives such a metal moments that the real one lacks, so this one's may not be real.", "This is the lowest state found from 13 collinear starts. The list's distances and energies, per Ni, are from rougher runs with fewer k-points, on the structure relaxed from parallel spins. With the full k-points, and relaxed only where that promised a gain, this state lies 1.1 meV per Ni below the state without moments. Relaxing this order promised next to no gain, so its structure is the one to which the parallel start relaxed."]}}